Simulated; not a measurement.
{"material": "amorphous As₅₈Se₄₂", "family": "chalcogenide glasses", "design": {"Ge": 0, "As": 58, "Sb": 0, "Si": 0, "Ga": 0, "chalcogens": {"Se": 100}}, "nominal_atomic_percent": {"As": 58, "Se": 42.0}, "method": "One small cell of this glass, which a learned potential quenched from the melt. r²SCAN-D3 in the DFT code relaxed the atoms without spin, in a cell whose volume the potential had set, and HSE06 was run on the result. A gap lies between a cell's highest filled and lowest empty levels at Γ. The gap without tail states leaves about four orbitals per hundred atoms out of each band. The formation energy is from the elements' crystals, with no correction. The quench is many orders of magnitude faster than any real melt's, and the glass has no hydrogen or pores, so a deposited film may be denser or lighter. This composition may crystallise or unmix when it is really melted. In tests r²SCAN-D3 lowered the potential's resting cells by 20 to 75 meV/atom, so the potential's structures are approximate.", "check_against_measurements": "None of these values has been checked against measurements.", "atoms_in_the_cell": {"As": 46, "Se": 34}, "shows_crystalline_order": false, "formation_energy_ev_per_atom": 0.019, "r2scan_gap_ev": 0.928, "r2scan_gap_without_tail_states_ev": 1.51, "hse06_gap_ev": 1.279, "hse06_gap_without_tail_states_ev": 1.96, "relaxation": {"converged": true, "steps": 9, "energy_change_ev": -1.638, "largest_force_left_ev_per_angstrom": 0.054}, "structure_from_the_learned_potential": {"cubic_cell_side_angstrom": 13.325, "positions_angstrom": {"As": [[11.116, 3.762, 8.293], [8.235, 11.536, 10.41], [1.107, 10.439, 4.958], [4.955, 11.415, 9.224], [2.573, 11.438, 8.371], [13.315, 3.786, 10.902], [11.484, 1.181, 4.799], [3.994, 4.039, 2.324], [13.288, 7.185, 2.134], [7.82, 9.269, 7.17], [10.802, 6.692, 11.497], [0.059, 2.808, 7.891], [4.969, 3.004, 0.281], [10.38, 4.023, 5.938], [6.266, 2.732, 8.992], [8.386, 5.14, 9.593], [7.635, 0.064, 0.457], [10.5, 12.208, 11.245], [5.569, 9.404, 12.075], [12.898, 6.412, 8.535], [11.627, 10.03, 10.608], [0.85, 4.975, 6.934], [1.998, 2.36, 11.391], [5.143, 7.017, 1.582], [6.254, 3.688, 3.21], [1.038, 2.285, 0.343], [7.496, 3.216, 6.864], [8.093, 9.793, 12.176], [8.226, 4.154, 11.907], [3.848, 0.859, 0.947], [1.828, 9.372, 9.611], [6.904, 0.111, 11.392], [10.052, 11.998, 6.287], [8.325, 9.039, 4.748], [6.334, 9.192, 1.98], [12.017, 12.412, 3.44], [2.825, 1.938, 2.985], [11.663, 7.249, 5.462], [2.419, 9.166, 3.232], [11.356, 0.522, 1.455], [8.083, 13.012, 7.446], [5.697, 12.948, 2.033], [5.702, 4.48, 5.746], [5.887, 5.164, 9.503], [3.647, 3.109, 6.187], [9.742, 1.858, 9.291]], "Se": [[0.515, 10.821, 11.078], [8.976, 11.34, 4.217], [3.195, 10.661, 6.183], [12.582, 4.949, 4.993], [5.342, 9.078, 9.691], [5.939, 9.094, 4.321], [12.892, 4.144, 13.253], [10.054, 9.985, 7.58], [7.51, 1.179, 5.652], [0.339, 8.65, 7.868], [13.195, 0.214, 13.252], [4.694, 12.483, 11.416], [6.554, 11.308, 6.734], [8.597, 11.212, 0.756], [5.626, 7.033, 12.542], [0.871, 9.303, 1.408], [1.132, 5.818, 10.278], [11.25, 8.786, 12.648], [9.973, 2.521, 11.605], [4.647, 10.851, 1.405], [5.478, 6.275, 7.431], [11.264, 7.992, 3.214], [11.37, 0.082, 9.34], [9.448, 5.765, 13.232], [0.232, 1.307, 6.005], [4.106, 2.034, 8.301], [11.962, 2.438, 2.789], [4.147, 1.187, 4.815], [9.536, 6.279, 6.08], [1.082, 12.45, 3.562], [7.081, 5.796, 2.411], [9.009, 7.405, 10.004], [3.516, 4.1, 11.993], [1.576, 7.028, 3.939]]}}, "structure_relaxed_by_dft": {"cubic_cell_side_angstrom": 13.325, "positions_angstrom": {"As": [[11.005, 3.712, 8.325], [8.093, 11.731, 10.474], [1.275, 10.477, 5.037], [4.898, 11.723, 9.199], [2.47, 11.565, 8.413], [0.169, 3.894, 10.915], [11.663, 1.256, 4.887], [3.749, 3.938, 2.097], [0.112, 7.063, 2.227], [7.893, 9.302, 7.103], [10.86, 6.745, 11.542], [13.312, 2.804, 8.017], [4.889, 2.622, 0.336], [9.973, 3.918, 6.05], [6.351, 2.839, 8.792], [8.465, 5.16, 9.664], [7.51, 0.087, 0.56], [10.375, 12.31, 11.426], [5.203, 9.626, 12.002], [13.067, 6.437, 8.796], [11.585, 10.164, 10.707], [0.804, 4.956, 7.056], [1.82, 2.02, 11.2], [4.947, 7.035, 1.427], [5.996, 3.539, 2.96], [1.099, 2.179, 0.276], [7.457, 3.327, 6.583], [7.74, 9.924, 12.103], [8.282, 4.235, 12.009], [3.66, 0.572, 1.039], [1.853, 9.509, 9.731], [6.818, 0.288, 11.507], [10.02, 12.138, 6.301], [8.413, 9.066, 4.69], [6.383, 8.983, 2.03], [12.221, 12.398, 3.715], [2.651, 1.844, 2.958], [11.643, 7.067, 5.426], [2.567, 9.029, 3.459], [11.348, 0.395, 1.713], [7.988, 13.096, 7.405], [5.637, 12.843, 2.103], [5.791, 4.672, 5.315], [5.958, 5.213, 9.504], [3.798, 3.287, 5.863], [9.702, 1.9, 9.451]], "Se": [[0.421, 11.1, 10.998], [9.036, 11.405, 4.219], [3.294, 10.716, 6.307], [12.563, 4.828, 5.145], [5.337, 9.342, 9.571], [6.046, 8.838, 4.384], [13.276, 4.27, 13.293], [10.094, 10.125, 7.567], [7.608, 1.212, 5.473], [0.544, 8.58, 7.956], [12.985, 0.28, 13.281], [4.628, 12.535, 11.516], [6.56, 11.301, 6.7], [8.514, 11.219, 0.645], [5.282, 7.168, 12.369], [1.064, 9.189, 1.583], [1.611, 5.672, 10.146], [11.287, 8.817, 12.723], [10.094, 2.612, 11.731], [4.723, 10.669, 1.466], [5.598, 6.3, 7.489], [11.237, 7.678, 3.148], [11.352, 0.15, 9.491], [9.395, 5.907, 13.265], [0.399, 1.363, 6.113], [4.199, 2.263, 8.029], [11.846, 2.487, 2.768], [4.219, 1.24, 4.676], [9.45, 6.282, 6.165], [1.289, 12.447, 3.612], [6.835, 5.559, 1.904], [9.076, 7.42, 10.03], [3.839, 3.261, 11.525], [1.551, 6.93, 4.161]]}}, "run_times": ["a learned potential's quench at 0.5 K/ps in LAMMPS, 4 melts to a run, 4 runs (400 atoms): 6,611 to 7,627 s each on 4 vCPUs (AMD EPYC).", "a learned potential's quench of 6 small cells in LAMMPS (79 atoms): 318 s on 4 vCPUs (AMD EPYC).", "r²SCAN-D3 relaxation, 6 runs (79 to 80 atoms): 133 to 863 s each on 16 vCPUs (AMD EPYC, Intel Xeon).", "r²SCAN-D3 single point, 6 runs (79 to 80 atoms): 10 to 23 s each on 16 vCPUs (AMD EPYC, Intel Xeon).", "HSE06 single point, 6 runs (79 to 80 atoms): 29 to 68 s each on 16 vCPUs (AMD EPYC, Intel Xeon)."]}